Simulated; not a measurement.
{"material": "P-3m1 GeSb₄Te₇(0001) on Fm-3m Mg₂Si(111)", "family": "junctions of semiconductors and insulators", "design": {"substrate": "Mg2Si", "film": "GeSb4Te7", "fit": 1}, "method": "Our DFT code. r²SCAN+rVV10 with PAW at 480 eV and a dipole correction, on two stoichiometric slabs that meet at one interface, in vacuum. A metal's slab is about 12 Å thick, and another's about 18 to 22 Å, or less in the densest crystals. The learned potential PET-MAD, with D3, thins the strained film, relaxes each slab's far face, and searches the placings of a few stored endings. It moves a magnetic metal, and some other magnets, only as a whole, and those thin as a usual metal does. For up to three pairs of endings, DFT then relaxes up to 6 Å on each side of the interface, with the rest of the film rigid, and the same atoms of each slab alone. The values are those of the pair with the highest work of separation less the cost of its two cuts, which is the potential's less what the bare slabs gain in DFT. Band edges are the unstrained bulk crystals' in HSE06, plus spin–orbit shifts from r²SCAN in VASP where an element is as heavy as Cu (in a magnet, only with Se, Br, Te or I). They are lined up by the atoms' potentials in each slab's middle, and followed to the interface along any field there. Where a metal's carriers enter r²SCAN's own bands, they are read just behind the relaxed atoms. The crystals were relaxed once beforehand in VASP's r²SCAN+rVV10, and PET-MAD ranked their faces.", "check_against_measurements": {"summary": "The valence offsets were compared with published measurements on 103 pairs, whatever face was measured, and the conduction offsets on 40, many of them derived from measured gaps. They were 0.91 and 0.93 eV off (root mean square). Half of the valence offsets were within 0.38 eV, but 19 missed by over 1 eV, and the worst by 3.9 eV. Sorted afterwards, those with a face that is said to be made neutral by a partly filled plane, or with a warning of a field, did no better than predicting no change, and those with a gap of over 6 eV were about 1.2 eV off. The work and the dipole are unchecked. About a fifth of the library was added after this comparison: most of its magnets, ordered alloys and semimetals, every crystal of over 24 atoms, and those with Pr, Nd or a noble gas.", "properties": {"valence offset": {"bar": "missed, with a mean error in a change of 0.92 eV, against a bar of 0.35 and 1.76 for predicting no change", "least_change_taken_as_resolved": "0.95 eV"}, "conduction offset": {"bar": "missed, with a mean error in a change of 0.70 eV, against a bar of 0.35 and 1.42 for predicting no change", "least_change_taken_as_resolved": "0.95 eV"}}}, "known_limit": "Our DFT code often warns that a k-mesh, which is shifted off Γ, lacks the crystal's symmetry. For 107 bulk crystals with that warning, the HSE06 gaps were within 0.1 eV of VASP's. Its effect on the slabs is untested.", "no_result": "The band edges of bulk GeSb₄Te₇ couldn't be calculated, so no DFT was run on the interface. The electrons did not reach self-consistency.", "run_times": ["structure search with the learned potential PET-MAD and D3 (33 atoms): 141 s on 16 vCPUs (AMD EPYC).", "r²SCAN+rVV10 potentials and edges of a bulk crystal in our DFT code, 2 runs (3 to 12 atoms): 5 to 17 s each on 16 vCPUs (AMD EPYC).", "HSE06 band edges of a bulk crystal in our DFT code, 2 runs (3 to 12 atoms): 7 to 36 s each on 16 vCPUs (AMD EPYC).", "a step, with no result: 393 s on 16 vCPUs (AMD EPYC)."]}